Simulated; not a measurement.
{"property": "nucleation of a metal on a surface: a small cluster, flat against heaped", "metal": "Zn", "atoms": 4, "substrate": "monolayer WS₂", "series": ["Zn clusters on monolayer WS₂, by the number of atoms", "Clusters of 4 atoms on monolayer WS₂, by the metal", "Clusters of 4 Zn atoms, by the substrate"], "slab": "It's one free-standing layer. Its cell has 48 atoms.", "method": "Plane-wave PAW DFT, with a dipole correction, a 2×2 k-mesh and 0.03 eV of Gaussian smearing, from which the energies are extrapolated to none. r²SCAN+rVV10 (cutoff 450 eV) chose the structures. PBEsol (420 eV) and rev-vdW-DF2 (420 eV) relaxed those again wherever they give a value, with no wider search. Each of these has its own lattice constant. HSE06+D3(BJ) (420 eV) gives single points on r²SCAN+rVV10's structures. In the DFT code each final energy had a search for lower electronic states with collinear spins, which doesn't try every magnetic order. There is no spin–orbit, zero-point or thermal term, and no vibrations were calculated. The free atom is in each method's lowest state, which needn't be the real atom's.", "search": "The learned potentials PET-MAD-S v1.6.0 and PET-OMat-S v1.0.0 (with D3) and a third one relaxed 450 random, grown and altered starts, and any that split or came within 4.3 Å of its periodic image was dropped. r²SCAN+rVV10 at 450 eV on a 1×1 k-mesh shifted off Γ began to relax 18 of their low structures, and went on with 8, of which 4 had the full settings. A potential also chose some of the relaxations' steps, but every structure here ends on DFT's own forces (at most 0.06 eV/Å, or 0.08 in the other relaxed methods).", "definitions": "A cluster is heaped if an atom sits on top of others, or stands over 1.2 Å above one and clearly further from the slab, so an upright one counts. Any other is called flat, and can be tilted, puckered or even three-dimensional. Either may be a saddle. One under which a bond of the slab has parted counts apart, as reacted. Reactions, alloying and defects weren't searched for. But for their difference, the energies are of the lower of flat and heaped, and a positive binding is a gain.", "known_errors": "This method missed our own marks against measurements. In r²SCAN+rVV10, dimers' binding on metals had a median error of 47% (0.09 eV; always guessing the measured median gives 34%), too strong in 6 of 14, with the right sign in 10 of 11 changes over 0.1 eV. Lone atoms' binding, nearly all on metals, had a median error of 26% (0.53 eV; always guessing the measured median gives 15%), too strong in 21 of 26, with the right sign in 48 of 62 changes over 0.1 eV. Whether the flat cluster of six is the lower gave the observed wetting in 50 of 59 pairs, and wrongly said 'wets' in 9 and 'does not wet' in 0, while guessing that metals alone are wetted gets 50. No nitride, silica or passivated face was among these. A search of twice the effort from another seed, on 25 random pairs of this sort, ended over 0.1 eV lower for 8 of 129 structures and as much higher for 1 (by at most 1.2 eV, or 11% of that one's binding against free atoms). It found 6 forms that the first hadn't, and missed 3. With a denser mesh (and a metal one layer thicker) or a wider sheet, the binding per atom of 12 clusters of four against free atoms moved by at most 0.09 eV (2%). Heaped less flat moved by at most 0.11 eV (10% of its mean size), but for one case whose new search missed the lowest heap, by 2.0 eV.", "doubts": ["Some of these results are doubtful; see the notes after them."], "energies_eV": {"heaped less flat, for the whole cluster (positive if flat is lower)": {"r²SCAN+rVV10": -0.22, "PBEsol": -0.23, "rev-vdW-DF2": -0.1, "HSE06+D3(BJ)": 0.0}, "binding per atom, against lone adatoms": {"r²SCAN+rVV10": 0.33, "PBEsol": 0.35, "rev-vdW-DF2": 0.15, "HSE06+D3(BJ)": 0.07}, "binding of the last atom, against a lone adatom": {"r²SCAN+rVV10": 0.53, "PBEsol": 0.54, "rev-vdW-DF2": 0.24}, "energy per atom over the bulk metal": {"r²SCAN+rVV10": 1.19, "PBEsol": 1.12, "rev-vdW-DF2": 0.81}, "binding per atom, against free atoms": {"r²SCAN+rVV10": 0.49, "PBEsol": 0.47, "rev-vdW-DF2": 0.3, "HSE06+D3(BJ)": 0.46}, "binding against two clusters, of 2 and 2 atoms": {"r²SCAN+rVV10": 0.9, "PBEsol": 0.9, "rev-vdW-DF2": 0.43, "HSE06+D3(BJ)": 0.47}}, "agreement_on_the_sign": {"heaped less flat, for the whole cluster (positive if flat is lower)": "too close to tell, as a value is within 0.05 eV of zero", "binding per atom, against lone adatoms": "all 4 DFT methods agree"}, "structures_in_r²SCAN+rVV10": {"surface_cell_ang": [[12.68, 0.0], [6.34, 10.98]], "flat": {"shape": "planar", "raised_atoms": 0, "distances_between_neighbours_ang": [2.61, 2.61, 2.62, 2.63], "each_atom's_nearest_in_the_slab_ang": ["S 3.27", "S 3.02, S 3.12, S 3.22", "S 3.01, S 3.27, S 3.46", "S 2.99, S 3.30, S 3.36"], "heights_over_the_clean_slab's_highest_atom_but_H_ang": [2.86, 2.53, 2.66, 2.63], "largest_move_of_a_slab_atom_but_H_ang": 0.01, "bader_charge_e": 0.37, "atoms'_Hirshfeld_moments_muB": [0.0, 0.0, 0.0, 0.0], "moment_of_the_cell_muB": 0.0, "highest_filled_and_lowest_empty_level_on_the_mesh_from_the_vacuum_eV": [-4.84, -3.63], "binding_within_the_cluster_lifted_off_and_frozen_eV": 0.66, "binding_of_that_frozen_cluster_to_the_slab_eV": 1.1, "distance_to_its_periodic_image_ang": 7.5, "atoms_from_its_middle_ang": ["Zn -2.28 2.05 0.19", "Zn -0.50 0.14 -0.14", "Zn 0.68 -2.19 -0.01", "Zn 2.10 0.00 -0.04"], "nearest_slab_atoms_ang": ["S 0.88 -0.77 -2.66", "S -0.69 1.97 -2.67", "S -2.28 -0.78 -2.66", "S -3.87 1.97 -2.66", "S -0.70 -3.52 -2.66", "S 2.47 1.97 -2.67", "S 4.05 -0.78 -2.66", "S 2.47 -3.52 -2.66"]}, "heaped": {"shape": "three-dimensional", "raised_atoms": 1, "distances_between_neighbours_ang": [2.58, 2.59, 2.59, 2.64, 2.64, 2.64], "each_atom's_nearest_in_the_slab_ang": ["S 5.15", "S 3.33", "S 3.33", "S 3.34"], "heights_over_the_clean_slab's_highest_atom_but_H_ang": [5.13, 2.95, 2.95, 2.96], "largest_move_of_a_slab_atom_but_H_ang": 0.02, "bader_charge_e": 0.18, "atoms'_Hirshfeld_moments_muB": [0.0, 0.0, 0.0, 0.0], "moment_of_the_cell_muB": 0.0, "highest_filled_and_lowest_empty_level_on_the_mesh_from_the_vacuum_eV": [-5.5, -3.74], "binding_within_the_cluster_lifted_off_and_frozen_eV": 1.44, "binding_of_that_frozen_cluster_to_the_slab_eV": 0.54, "distance_to_its_periodic_image_ang": 10.1, "atoms_from_its_middle_ang": ["Zn 0.00 0.00 1.63", "Zn 0.21 1.48 -0.55", "Zn 1.17 -0.93 -0.55", "Zn -1.39 -0.55 -0.54"], "nearest_slab_atoms_ang": ["S 0.00 -0.01 -3.52", "S 1.58 2.74 -3.50", "S 1.59 -2.75 -3.50", "S -3.17 -0.01 -3.50", "S -1.58 2.74 -3.50", "S 3.17 -0.01 -3.50", "S -1.59 -2.75 -3.50"]}}, "states_in_HSE06+D3(BJ)": {"flat": {"moment_of_the_cell_muB": 0.0, "highest_filled_and_lowest_empty_level_on_the_mesh_from_the_vacuum_eV": [-4.76, -3.35]}, "heaped": {"moment_of_the_cell_muB": 0.0, "highest_filled_and_lowest_empty_level_on_the_mesh_from_the_vacuum_eV": [-5.54, -3.48]}, "clean slab": {"band_edges_from_the_vacuum_on_a_3x3_mesh_through_Gamma_eV": [-6.12, -3.79]}, "D3's_part_of_heaped_less_flat_which_can_jump_with_coordination_eV": 0.36}, "beyond_DFT": "RPA single points on r²SCAN+rVV10's structures put the heaped cluster -0.15 eV from the flat one. They take PBEsol's orbitals without spin, a cutoff of 570 eV, a screening cutoff of 300 eV and the same k-mesh, and their convergence in those wasn't tested.", "lone_adatom": {"binding_against_the_free_atom_eV": {"r²SCAN+rVV10": 0.17, "PBEsol": 0.12, "rev-vdW-DF2": 0.15, "HSE06+D3(BJ)": 0.39}, "in_r²SCAN+rVV10": {"each_atom's_nearest_in_the_slab_ang": ["S 3.51"], "heights_over_the_clean_slab's_highest_atom_but_H_ang": [2.99], "largest_move_of_a_slab_atom_but_H_ang": 0.0, "bader_charge_e": 0.05, "atoms'_Hirshfeld_moments_muB": [0.0], "moment_of_the_cell_muB": 0.0, "highest_filled_and_lowest_empty_level_on_the_mesh_from_the_vacuum_eV": [-5.83, -3.73]}}, "free_atom's_unpaired_electrons": {"r²SCAN+rVV10": 0.0, "PBEsol": 0.0, "rev-vdW-DF2": 0.0, "HSE06+D3(BJ)": 0.0}, "bulk_metal_cohesive_energy_eV": {"r²SCAN+rVV10": 1.69, "PBEsol": 1.58, "rev-vdW-DF2": 1.1}, "clean_slab_in_r²SCAN+rVV10": {"band_edges_from_the_vacuum_on_a_3x3_mesh_through_Gamma_eV": [-5.95, -3.98]}, "other_runs": "Those of the lone adatom, the clean slab and the other references are in this pair's record of two atoms, and each smaller cluster's in its own.", "notes_on_the_results": {"doubts": ["The program questioned the state or energy of the flat cluster in HSE06+D3(BJ) (dispersion_reference_change)."]}, "run_times": ["relaxations with a learned potential, and not DFT, 5 runs (52 atoms): 1 to 12 s each on one shared H100.", "search for a cluster's structures on the learned potential PET-MAD-S v1.6.0 (52 atoms): 225 s on 8 vCPUs (Intel Xeon).", "search for a cluster's structures on the learned potential PET-OMat-S v1.0.0 (52 atoms): 175 s on 8 vCPUs (Intel Xeon).", "r²SCAN+rVV10 points of a first look at a cluster, in the DFT code, 9 runs (52 atoms): 58 to 324 s each on 8 vCPUs (AMD EPYC, AMD EPYC 9755, Intel Xeon).", "r²SCAN+rVV10 points of a first look at a cluster (first steps chosen on PET-MAD-S v1.6.0, corrected to them), in the DFT code, 3 runs (52 atoms): 103 to 223 s each on 8 vCPUs (AMD EPYC, AMD EPYC 9755).", "r²SCAN+rVV10 points of a first look at a cluster (first steps chosen on PET-OMat-S v1.0.0, corrected to them), in the DFT code, 6 runs (52 atoms): 61 to 214 s each on 8 vCPUs (AMD EPYC, AMD EPYC 9755, Intel Xeon).", "r²SCAN+rVV10 points that relax a cluster (first steps chosen on PET-OMat-S v1.0.0, corrected to them), in the DFT code, 3 runs (52 atoms): 42 to 185 s each on 8 vCPUs (AMD EPYC, Intel Xeon).", "r²SCAN+rVV10 points that relax a cluster, in the DFT code, 5 runs (52 atoms): 53 to 165 s each on 8 vCPUs (AMD EPYC, Intel Xeon).", "r²SCAN+rVV10 points that relax a cluster, with the search for lower states (first steps chosen on PET-OMat-S v1.0.0, corrected to them), in the DFT code, 2 runs (52 atoms): 182 to 432 s each on 16 vCPUs (AMD EPYC, Intel Xeon).", "r²SCAN+rVV10 points that relax a cluster, with the search for lower states, in the DFT code, 2 runs (52 atoms): 270 to 426 s each on 16 vCPUs (AMD EPYC, Intel Xeon).", "PBEsol points that relax a cluster, with the search for lower states (first steps chosen on PET-OMat-S v1.0.0, corrected to them), in the DFT code (52 atoms): 226 s on 16 vCPUs (Intel Xeon).", "rev-vdW-DF2 points that relax a cluster, with the search for lower states (first steps chosen on PET-OMat-S v1.0.0, corrected to them), in the DFT code (52 atoms): 125 s on 16 vCPUs (Intel Xeon).", "HSE06+D3(BJ) single point of a cluster on its slab, with the search for lower states, in the DFT code, 2 runs (52 atoms): 425 to 499 s each on 32 vCPUs (AMD EPYC, Intel Xeon).", "r²SCAN+rVV10 single points of a cluster lifted off its slab, with the search for lower states, in the DFT code, 2 runs (4 atoms): 48 to 187 s each on 8 vCPUs (AMD EPYC, Intel Xeon).", "PBEsol points that relax a cluster, with the search for lower states, in the DFT code (52 atoms): 46 s on 16 vCPUs (AMD EPYC).", "rev-vdW-DF2 points that relax a cluster, with the search for lower states, in the DFT code (52 atoms): 70 s on 16 vCPUs (AMD EPYC).", "RPA single points on PBEsol's orbitals in the DFT code (52 atoms): 6,153 s on one H100."]}